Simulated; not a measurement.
{"material": "P6₃/mmc AuSn(10-10) on P2₁/c As₂S₃(010)", "family": "metals on semiconductors and insulators", "design": {"substrate": "As2S3", "film": "AuSn", "fit": 1}, "method": "One abrupt interface between two stoichiometric slabs in vacuum, at 0 K, with the film strained to the substrate. Indices are on the axes of each space group's standard setting. Each crystal was relaxed beforehand in r²SCAN+rVV10 in VASP. The learned potential PET-MAD ranked its faces and endings, and with D3 chose the arrangement, and but for magnetic metals and some other magnets set the film's thinning and inner displacements and each slab's far face, which DFT holds as they are. r²SCAN+rVV10 in our DFT code (PAW, 480 eV, dipole correction) relaxed up to 6 Å on each side of the interface, and the same atoms of each slab alone, for up to three pairs of endings. The values are those of the pair with the highest work of separation less the cost of its two cuts, which is the potential's less what the bare slabs gain in DFT. Band edges are those of the unstrained bulk crystals in HSE06, plus any spin–orbit shift from r²SCAN in VASP, lined up by the atoms' potentials in each slab's middle, and followed to the interface along any field there.", "check_against_measurements": {"summary": "The barriers were compared with published measurements on 249 pairs, whatever face was measured and with a pair's two barriers related by its measured gap, and were 0.45 eV off for electrons and 0.53 for holes (root mean square), with the largest misses on wide gaps. Their differences between two substrates under one metal beat predicting none, though for electrons only narrowly without the gaps of over 5 eV, but those between two metals on one substrate didn't: they were 0.44 eV off against 0.38, though 70% of those measured at 0.2 eV or more had the right sign. The works were compared with those of 62 pairs, mostly from liquid drops on ceramics or glass and then raised by 28% (the median by which the solid metals' calculated surface energies exceed their liquids' measured surface tensions), and were 0.76 J/m² too high on average, most of all on nitrides, SiC and diamond, and their differences were worse than predicting none (1.04 against 0.54 J/m²). The dipole is unchecked. Where two metals' barriers were calculated to differ by 0.65 eV or more, the measured difference was typically a third of that, so a ranking of metals is the calculation's, and may not hold in real contacts. The 25 electron barriers that were calculated at 0.6 eV or less, with 1.5 eV or more for holes, were 0.5 eV too low on average. About a fifth of the library was added after this comparison: most of its magnets, ordered alloys and semimetals, every crystal of over 24 atoms, and those with Pr, Nd or a noble gas. Eleven electron barriers with those metals, seven of them Cr's, were then 0.77 eV off, or 0.43 without Cr on BN, which was 2.2 eV too low. Three more were stopped unfinished.", "properties": {"electron barrier": {"bar": "missed, with an error in a change of substrate of 0.63 eV, against a bar of 0.40 and 1.31 for predicting no change", "least_change_taken_as_resolved": "0.65 eV"}, "hole barrier": {"bar": "missed, with an error in a change of substrate of 0.80 eV, against a bar of 0.40 and 1.71 for predicting no change", "least_change_taken_as_resolved": "0.8 eV"}}, "failed": {"a barrier's change between two metals on one substrate": "an error of 0.44 eV, against a bar of 0.40 and 0.38 for predicting no change", "work of separation": "an error in a change of 1.04 J/m², against a bar of 0.45 and 0.54 for predicting no change"}}, "known_limit": "Against measurements of liquid metals on crystals with a gap, this method's works of separation did worse than predicting no change. They are those of ideal, clean faces, and can be many times the measured ones, above all on diamond, SiC and nitrides.", "warnings": ["Nothing tests how far the two crystals would react in time, or whether this interface could be grown. Other faces, endings or oxygen contents can give very different values."], "substrate": {"formula": "As2S3", "space_group": "P2_1/c", "lattice_lengths_A": [4.258, 9.609, 12.206], "face": "(010)", "cells_in_the_ending": 1, "outer_planes_before_relaxing": "S₂, As₂S at 0.9 Å, As₂S at 2.0 Å, S₂ at 2.7 Å", "on_the_relaxed_bare_face": "each element's outermost atom lies at a depth of 0.0 Å for S and 0.7 Å for As", "hse06_gap_eV": 2.7, "r2scan_rvv10_gap_without_spin_orbit_coupling_eV": 2.06, "spin_orbit_coupling_included": true, "bare_ionisation_energy_eV": 6.29, "bare_electron_affinity_eV": 3.59}, "film": {"formula": "AuSn", "space_group": "P6_3/mmc", "lattice_lengths_A": [4.334, 4.334, 5.586], "face": "(10-10)", "cells_in_the_ending": 1, "outer_planes_before_relaxing": "Sn, Au₂ at 1.3 Å, Sn at 2.5 Å", "on_the_relaxed_bare_face": "each element's outermost atom lies at a depth of 0.0 Å for Sn and 1.2 Å for Au", "note": "The lattice lengths are the unstrained crystal's, and the bare levels the strained film's.", "bare_work_function_eV": 4.42}, "fit": "2 cells of AuSn(10-10) on 1 of As₂S₃(010), with [1-210] along [100], in 48.8 Å² and 72 atoms; the film is strained by +2.7% and −1.8% in the plane and −0.3% along its normal", "values": {"electron_barrier_eV": 0.88, "hole_barrier_eV": 1.83, "work_of_separation_J_per_m2": 0.45, "shortest_distance_across_A": 3.13, "interface_dipole_eV": -0.05}, "standard_errors": {}, "definitions": {"electron_barrier_eV": "The substrate's conduction edge less the Fermi level.", "hole_barrier_eV": "The Fermi level less the substrate's valence edge.", "work_of_separation_J_per_m2": "The energy to part the interface into two relaxed slabs, with the film still strained.", "shortest_distance_across_A": "The shortest distance between an atom of the substrate and one of the film.", "interface_dipole_eV": "How far joining raises the film's levels against the substrate's, from where a common vacuum level puts them."}, "search": ["the learned potential PET-MAD, with D3's dispersion, relaxed 32 placings, and has a work of separation of 0.58 J/m² for this one", "As₂S₃ ends, before relaxing and in one cell of its face, in S₂, As₂S at 0.9 Å, As₂S at 2.0 Å, S₂ at 2.7 Å", "AuSn ends, before relaxing and in one cell of its face, in Sn, Au₂ at 1.3 Å, Sn at 2.5 Å"], "other_endings": [], "bonding": "shortest distance across 3.13 Å (Sn–S, the film's atom first); contacts within 1.17 times their covalent radii and 0.7 Å of both atoms' shortest: none", "structure": {"cell_A": [[4.258, 0.0, 0.0], [-0.088, 11.472, 0.0], [0.0, 0.0, 46.08]], "symbols": "S S As As S S As As S S S S As As S S As As S S S S As As S S As As S S S S As As S S As As S S Sn Au Au Sn Sn Au Au Sn Sn Au Au Sn Sn Au Au Sn Sn Au Au Sn Sn Au Au Sn Sn Au Au Sn Sn Au Au Sn", "substrate_atoms": 40, "positions_from_the_learned_potential_A": [[0.11, 9.72, 6.86], [0.16, 4.65, 6.95], [1.6, 11.31, 7.54], [1.66, 3.08, 7.64], [2.47, 7.18, 7.86], [0.38, 1.44, 8.58], [3.75, 8.82, 8.84], [3.77, 5.61, 8.9], [2.23, 10.38, 9.48], [2.28, 4.01, 9.61], [2.02, 7.48, 11.67], [2.08, 1.14, 11.85], [0.55, 5.89, 12.4], [0.57, 2.69, 12.52], [3.93, 10.07, 12.66], [1.84, 4.33, 13.5], [2.65, 8.43, 13.64], [2.72, 0.15, 13.77], [4.16, 6.88, 14.32], [4.2, 1.75, 14.5], [-0.03, 9.72, 16.47], [0.0, 4.6, 16.65], [1.45, 11.32, 17.2], [1.51, 3.04, 17.33], [2.33, 7.14, 17.47], [0.24, 1.4, 18.3], [3.6, 8.78, 18.45], [3.62, 5.58, 18.57], [2.09, 10.33, 19.12], [2.14, 3.99, 19.3], [1.79, 7.47, 21.37], [1.85, 1.07, 21.47], [0.32, 5.88, 22.01], [0.33, 2.62, 22.06], [3.67, 10.02, 22.5], [1.62, 4.28, 23.07], [2.4, 8.36, 23.41], [2.46, 0.18, 23.48], [3.95, 6.79, 24.02], [4.01, 1.76, 24.09], [3.12, 1.38, 39.22], [0.97, 2.83, 38.06], [0.92, 11.4, 38.06], [3.05, 9.98, 36.93], [0.97, 1.38, 35.6], [3.09, 2.81, 34.43], [3.02, 11.42, 34.43], [0.9, 9.98, 33.16], [3.1, 1.38, 31.95], [0.96, 2.8, 30.71], [0.9, 11.42, 30.7], [3.04, 9.98, 29.52], [0.87, 1.36, 28.22], [2.98, 2.79, 27.09], [2.91, 11.43, 27.06], [0.81, 9.98, 25.92], [3.08, 7.11, 39.22], [0.93, 8.56, 38.06], [0.96, 5.67, 38.06], [3.1, 4.25, 36.93], [0.93, 7.12, 35.6], [3.04, 8.55, 34.43], [3.07, 5.68, 34.43], [0.95, 4.25, 33.16], [3.06, 7.12, 31.95], [0.92, 8.54, 30.71], [0.94, 5.7, 30.7], [3.08, 4.25, 29.54], [0.83, 7.14, 28.21], [2.94, 8.53, 27.05], [2.97, 5.71, 27.08], [0.88, 4.26, 25.98]], "relaxed_positions_A": [[0.11, 9.72, 6.86], [0.16, 4.65, 6.95], [1.6, 11.31, 7.54], [1.66, 3.08, 7.64], [2.47, 7.18, 7.86], [0.38, 1.44, 8.58], [3.75, 8.82, 8.84], [3.77, 5.61, 8.9], [2.23, 10.38, 9.48], [2.28, 4.01, 9.61], [2.02, 7.48, 11.67], [2.08, 1.14, 11.85], [0.55, 5.89, 12.4], [0.57, 2.69, 12.52], [3.93, 10.07, 12.66], [1.84, 4.33, 13.5], [2.65, 8.43, 13.64], [2.72, 0.15, 13.77], [4.16, 6.88, 14.32], [4.2, 1.75, 14.5], [-0.03, 9.72, 16.47], [0.0, 4.6, 16.65], [1.45, 11.32, 17.2], [1.51, 3.04, 17.33], [2.33, 7.14, 17.47], [0.24, 1.4, 18.3], [3.6, 8.78, 18.45], [3.62, 5.58, 18.57], [2.09, 10.33, 19.12], [2.14, 3.99, 19.3], [1.86, 7.47, 21.3], [1.92, 1.11, 21.41], [0.37, 5.9, 21.99], [0.39, 2.64, 22.03], [3.75, 10.04, 22.4], [1.69, 4.3, 23.01], [2.47, 8.38, 23.34], [2.54, 0.19, 23.41], [4.02, 6.82, 24.0], [4.07, 1.76, 24.08], [3.06, 1.38, 39.31], [0.92, 2.83, 38.15], [0.86, 11.4, 38.15], [2.99, 9.98, 37.02], [0.91, 1.38, 35.69], [3.03, 2.81, 34.51], [2.96, 11.42, 34.51], [0.85, 9.98, 33.25], [3.04, 1.38, 32.03], [0.9, 2.79, 30.8], [0.83, 11.43, 30.78], [2.98, 9.98, 29.57], [0.86, 1.36, 28.27], [2.97, 2.8, 27.21], [2.91, 11.44, 27.1], [0.8, 9.99, 25.93], [3.02, 7.11, 39.31], [0.87, 8.56, 38.15], [0.9, 5.67, 38.15], [3.04, 4.25, 37.02], [0.87, 7.12, 35.69], [2.99, 8.55, 34.51], [3.01, 5.68, 34.51], [0.89, 4.25, 33.25], [3.0, 7.11, 32.03], [0.86, 8.54, 30.79], [0.88, 5.71, 30.79], [3.02, 4.25, 29.64], [0.83, 7.15, 28.27], [2.94, 8.54, 27.08], [2.95, 5.7, 27.2], [0.87, 4.26, 26.03]], "largest_force_eV_per_A": 0.025}, "run_times": ["structure search with the learned potential PET-MAD and D3 (72 atoms): 172 s on 16 vCPUs (AMD EPYC).", "r²SCAN+rVV10 potentials and edges of a bulk crystal in our DFT code (20 atoms): 8 s on 16 vCPUs (AMD EPYC).", "HSE06 band edges of a bulk crystal in our DFT code (20 atoms): 20 s on 16 vCPUs (AMD EPYC).", "r²SCAN+rVV10 relaxation of a slab in our DFT code, 3 runs (32 to 72 atoms): 59 to 291 s each on 16 vCPUs (Intel Xeon).", "r²SCAN+rVV10 single point of a slab in our DFT code, 3 runs (32 to 72 atoms): 54 to 223 s each on 16 vCPUs (Intel Xeon)."]}